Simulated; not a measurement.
{"series": "Defects on a site of C in diamond, at the charge 0", "what_changes": "the guest", "about": "These values are gathered from the members' own records, and the series may have further members that aren't given here. A pair of members is compared in the methods that have both. The methods disagree on it if two put it in opposite orders, each by more than any stated margin, and it's otherwise too close to tell if one is within that margin. Signs are counted likewise. A percentage is null where the mean size is within the margin. Agreement between methods doesn't show that they're right.", "quantities": [{"quantity": "the relaxation volume, in Å³", "methods_and_checks": ["Plane-wave PAW DFT, from supercells' stresses, with each method on its own lattice. Against measurements, and as a share of their mean size, HSE06 missed the volumes of 12 dopants in Si, Ge, GaAs and diamond by 20% on average, the pressure shifts of 16 levels in Si, Ge, GaAs and InP by 19%, and the traceless dipoles of 6 defects in Si and diamond by 26%, with every clear sign right. Most of those levels' shifts are largely the band's own. No other host was checked, and so no oxide or nitride."], "members": [{"member": "Ag on a site of C", "HSE06": 13.7, "DD-r²SCAN": 13.8, "r²SCAN": 14.1}, {"member": "Al on a site of C", "HSE06": 10.0, "DD-r²SCAN": 10.1, "r²SCAN": 10.3}, {"member": "As on a site of C", "HSE06": 11.6, "DD-r²SCAN": 11.7, "r²SCAN": 11.9}, {"member": "Au on a site of C", "HSE06": 15.3, "DD-r²SCAN": 15.5, "r²SCAN": 15.8}, {"member": "Be on a site of C", "HSE06": 4.3, "DD-r²SCAN": 4.3, "r²SCAN": 4.3}, {"member": "Cd on a site of C", "HSE06": 14.9, "DD-r²SCAN": 15.1, "r²SCAN": 15.4}, {"member": "Cl on a site of C", "HSE06": 11.7, "DD-r²SCAN": 12.0, "r²SCAN": 12.2}, {"member": "Co on a site of C", "HSE06": 7.7, "DD-r²SCAN": 7.8, "r²SCAN": 7.9}, {"member": "Cr on a site of C", "HSE06": 9.8, "DD-r²SCAN": 9.9, "r²SCAN": 10.0}, {"member": "Cu on a site of C", "HSE06": 8.9, "DD-r²SCAN": 8.9, "r²SCAN": 9.0}, {"member": "F on a site of C", "HSE06": 6.9, "DD-r²SCAN": 7.0, "r²SCAN": 7.0}, {"member": "Fe on a site of C", "HSE06": 7.7, "DD-r²SCAN": 7.8, "r²SCAN": 7.9}, {"member": "Ga on a site of C", "HSE06": 10.7, "DD-r²SCAN": 10.7, "r²SCAN": 10.9}, {"member": "Ge on a site of C", "HSE06": 10.8, "DD-r²SCAN": 10.9, "r²SCAN": 11.0}, {"member": "Hf on a site of C", "HSE06": 15.7, "DD-r²SCAN": 15.8, "r²SCAN": 16.0}, {"member": "Hg on a site of C", "HSE06": 16.5, "DD-r²SCAN": 16.8, "r²SCAN": 17.1}, {"member": "In on a site of C", "HSE06": 15.9, "DD-r²SCAN": 16.1, "r²SCAN": 16.4}, {"member": "Ir on a site of C", "HSE06": 13.7, "DD-r²SCAN": 13.9, "r²SCAN": 14.2}, {"member": "Li on a site of C", "HSE06": 5.7, "DD-r²SCAN": 5.7, "r²SCAN": 5.8}, {"member": "Mg on a site of C", "HSE06": 10.6, "DD-r²SCAN": 10.6, "r²SCAN": 10.8}, {"member": "Mn on a site of C", "HSE06": 8.7, "DD-r²SCAN": 8.8, "r²SCAN": 8.9}, {"member": "Mo on a site of C", "HSE06": 14.1, "DD-r²SCAN": 14.3, "r²SCAN": 14.5}, {"member": "N on a site of C", "HSE06": 1.5, "DD-r²SCAN": 1.5, "r²SCAN": 1.6}, {"member": "Na on a site of C", "HSE06": 10.3, "DD-r²SCAN": 10.3, "r²SCAN": 10.5}, {"member": "Nb on a site of C", "HSE06": 15.0, "DD-r²SCAN": 15.3, "r²SCAN": 15.5}, {"member": "Ni on a site of C", "HSE06": 8.0, "DD-r²SCAN": 8.1, "r²SCAN": 8.3}, {"member": "O on a site of C", "HSE06": 4.2, "DD-r²SCAN": 4.2, "r²SCAN": 4.3}, {"member": "Os on a site of C", "HSE06": 13.6, "DD-r²SCAN": 13.8, "r²SCAN": 14.1}, {"member": "Pd on a site of C", "HSE06": 12.6, "DD-r²SCAN": 12.7, "r²SCAN": 13.0}, {"member": "Pt on a site of C", "HSE06": 14.2, "DD-r²SCAN": 14.4, "r²SCAN": 14.7}, {"member": "Re on a site of C", "HSE06": 14.3, "DD-r²SCAN": 14.5, "r²SCAN": 14.8}, {"member": "Rh on a site of C", "HSE06": 11.9, "DD-r²SCAN": 12.1, "r²SCAN": 12.4}, {"member": "Ru on a site of C", "HSE06": 12.0, "DD-r²SCAN": 12.1, "r²SCAN": 12.4}, {"member": "S on a site of C", "HSE06": 8.2, "DD-r²SCAN": 8.4, "r²SCAN": 8.6}, {"member": "Sb on a site of C", "HSE06": 17.4, "DD-r²SCAN": 17.7, "r²SCAN": 18.0}, {"member": "Sc on a site of C", "HSE06": 12.8, "DD-r²SCAN": 13.0, "r²SCAN": 13.2}, {"member": "Se on a site of C", "HSE06": 12.8, "DD-r²SCAN": 13.0, "r²SCAN": 13.3}, {"member": "Si on a site of C", "HSE06": 8.8, "DD-r²SCAN": 8.9, "r²SCAN": 9.0}, {"member": "Sn on a site of C", "HSE06": 16.5, "DD-r²SCAN": 16.7, "r²SCAN": 17.1}, {"member": "Tc on a site of C", "HSE06": 13.0, "DD-r²SCAN": 13.2, "r²SCAN": 13.4}, {"member": "Ti on a site of C", "HSE06": 11.1, "DD-r²SCAN": 11.2, "r²SCAN": 11.4}, {"member": "W on a site of C", "HSE06": 15.0, "DD-r²SCAN": 15.2, "r²SCAN": 15.5}, {"member": "Y on a site of C", "HSE06": 16.8, "DD-r²SCAN": 17.1, "r²SCAN": 17.4}, {"member": "Zn on a site of C", "HSE06": 10.0, "DD-r²SCAN": 10.0, "r²SCAN": 10.1}, {"member": "Zr on a site of C", "HSE06": 15.7, "DD-r²SCAN": 16.0, "r²SCAN": 16.3}, {"member": "a vacancy of C", "HSE06": 0.8, "DD-r²SCAN": 1.0, "r²SCAN": 0.8}, {"member": "vanadium on a site of C", "HSE06": 10.8, "DD-r²SCAN": 10.9, "r²SCAN": 11.0}], "agreement": {"margin": 0.7, "all methods": {"on_each_member's_sign": {"agree": 47, "disagree": 0}, "on_each_pair's_order": {"agree": 974, "disagree": 0, "too_close_to_tell": 107}}, "DD-r²SCAN against HSE06": {"on_each_member's_sign": {"agree": 47, "disagree": 0}, "on_each_pair's_order": {"agree": 978, "disagree": 0, "too_close_to_tell": 103}, "mean_difference": 0.14, "mean_absolute_difference_as_percent_of_the_mean_size": 1.2, "mean_absolute_difference_in_changes_between_members_as_percent_of_their_mean_size": 2.4}, "r²SCAN against HSE06": {"on_each_member's_sign": {"agree": 47, "disagree": 0}, "on_each_pair's_order": {"agree": 977, "disagree": 0, "too_close_to_tell": 104}, "mean_difference": 0.338, "mean_absolute_difference_as_percent_of_the_mean_size": 3.0, "mean_absolute_difference_in_changes_between_members_as_percent_of_their_mean_size": 4.6}}}]}